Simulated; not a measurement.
{"formula": "Ag3(AsO4)2", "space_group": "P2_1/c", "property": "phonon spectrum", "method": {"name": "harmonic phonons by finite displacements in r²SCAN", "program": "The DFT code for the forces and phonopy 4.13 for the interpolation, with our own scripts for the force constants and sums", "known_error": "In our tests of r²SCAN on magnetic insulators, mostly with a U, the highest optical frequency at Γ, without any longitudinal shift, was typically 1% from the measured one and at worst 35% (17 crystals), and the entropy, which lacks the spins' part, up to 22% too low (4)."}, "notes": ["The force constants are from frozen waves at 8 distinct wavevectors, on a superlattice that is at least 10 Å across.", "The LO–TO splitting is from Born charges and ε∞ found by perturbation theory with PBEsol+U, on the crystal as relaxed in PBEsol+U, with a U of 5 eV on Ag, so the longitudinal modes and the highest frequency are less sure than the rest.", "The optical frequencies at Γ are without the shift of the longitudinal modes.", "The sums over the modes are given whether or not the crystal survives to each temperature, and leave out anharmonicity, thermal expansion and the spins' part.", "The forces are those of its calculated ferrimagnetic order at 0 K.", "An instability between the calculated wavevectors could be missed, as could a weak one to a uniform strain.", "The Debye temperature is that of a Debye spectrum with the same mean frequency, and can lie far from the usual one, which rests on the sound waves.", "The dispersion's lines are in the reciprocal axes of the conventional cell, and run from Γ up to the wave that doubles the primitive cell. A point with * is interpolated, which is least sure for the lowest branches, and can make a real mode imaginary. At ζ = 0 the longitudinal modes have their shift for that direction.", "Wavevectors q are in the reciprocal axes of the conventional cell.", "The remaining notes are on the crystal's structure and ground state.", "r²SCAN can choose the wrong magnetic order, or give one to a crystal that really has none."], "caution": "The crystal's structure or ground state is in some doubt; see the notes after the results.", "values": {"has_imaginary_modes": false, "highest_frequency_cm-1": 846, "optical_frequencies_at_gamma_cm-1": [39, 54, 57, 58, 59, 68, 69, 69, 72, 90, 92, 104, 109, 127, 129, 131, 137, 150, 150, 158, 160, 162, 180, 185, 190, 195, 198, 209, 213, 213, 228, 231, 235, 235, 248, 250, 251, 255, 277, 285, 292, 305, 316, 384, 388, 390, 394, 413, 423, 430, 442, 456, 460, 468, 476, 479, 481, 509, 512, 689, 694, 695, 699, 712, 712, 720, 729, 769, 772, 777, 793, 822, 823, 826, 827], "highest_longitudinal_frequency_at_gamma_cm-1": 846, "frequencies_at_zone_boundary_cm-1": {"q = (0, 1/2, 0)": [26, 26, 33, 33, 50, 50, 58, 58, 70, 70, 79, 79, 81, 81, 105, 105, 124, 124, 144, 144, 148, 148, 156, 156, 169, 169, 189, 189, 197, 197, 211, 211, 224, 224, 230, 230, 243, 243, 255, 255, 266, 266, 289, 289, 310, 310, 385, 385, 394, 394, 422, 422, 438, 438, 458, 458, 473, 473, 480, 480, 514, 514, 694, 694, 697, 697, 715, 715, 732, 732, 770, 770, 792, 792, 822, 822, 826, 826], "q = (1/2, 0, 0)": [29, 38, 48, 50, 60, 61, 66, 69, 76, 87, 89, 97, 98, 104, 105, 113, 117, 127, 133, 134, 139, 145, 145, 159, 162, 174, 182, 190, 198, 202, 206, 221, 221, 224, 224, 236, 238, 238, 257, 268, 271, 278, 281, 303, 304, 307, 379, 380, 397, 399, 404, 427, 434, 438, 461, 464, 466, 473, 488, 490, 506, 512, 687, 690, 696, 701, 711, 714, 715, 722, 774, 775, 783, 789, 822, 827, 835, 842], "q = (1/2, 1/2, 0)": [31, 31, 57, 57, 65, 65, 66, 66, 76, 76, 89, 89, 100, 100, 109, 109, 121, 121, 135, 135, 145, 145, 152, 152, 165, 165, 191, 191, 197, 197, 212, 212, 225, 225, 231, 231, 235, 235, 260, 260, 277, 277, 291, 291, 306, 306, 379, 379, 398, 398, 415, 415, 436, 436, 462, 462, 470, 470, 490, 490, 509, 509, 689, 689, 699, 699, 712, 712, 719, 719, 775, 775, 786, 786, 824, 824, 839, 839], "q = (1/2, 0, 1/2)": [46, 46, 53, 53, 66, 66, 72, 72, 85, 85, 96, 96, 104, 104, 118, 118, 132, 132, 137, 137, 140, 140, 165, 165, 167, 167, 185, 185, 198, 198, 202, 202, 210, 210, 234, 234, 238, 238, 246, 246, 271, 271, 297, 297, 305, 305, 386, 386, 402, 402, 420, 420, 431, 431, 454, 454, 475, 475, 491, 491, 504, 504, 691, 691, 697, 697, 724, 724, 726, 726, 774, 774, 777, 777, 827, 827, 829, 829], "q = (1/2, 1/2, 1/2)": [51, 51, 55, 55, 66, 66, 78, 78, 82, 82, 95, 95, 99, 99, 112, 112, 133, 133, 138, 138, 151, 151, 158, 158, 167, 167, 180, 180, 204, 204, 206, 206, 208, 208, 231, 231, 239, 239, 247, 247, 274, 274, 293, 293, 305, 305, 386, 386, 402, 402, 425, 425, 426, 426, 454, 454, 475, 475, 491, 491, 504, 504, 693, 693, 696, 696, 724, 724, 725, 725, 774, 774, 777, 777, 827, 827, 829, 829], "q = (0, 1/2, 1/2)": [51, 51, 57, 57, 71, 71, 72, 72, 82, 82, 85, 85, 99, 99, 113, 113, 131, 131, 141, 141, 156, 156, 157, 157, 169, 169, 174, 174, 194, 194, 207, 207, 221, 221, 224, 224, 240, 240, 253, 253, 269, 269, 289, 289, 314, 314, 389, 389, 393, 393, 427, 427, 431, 431, 445, 445, 479, 479, 492, 492, 504, 504, 693, 693, 706, 706, 716, 716, 728, 728, 783, 783, 783, 783, 825, 825, 832, 832], "q = (0, 0, 1/2)": [51, 51, 64, 64, 64, 64, 70, 70, 78, 78, 83, 83, 108, 108, 117, 117, 127, 127, 141, 141, 145, 145, 165, 165, 168, 168, 176, 176, 200, 200, 207, 207, 217, 217, 223, 223, 238, 238, 254, 254, 273, 273, 288, 288, 315, 315, 385, 385, 396, 396, 423, 423, 434, 434, 447, 447, 479, 479, 492, 492, 504, 504, 691, 691, 706, 706, 719, 719, 726, 726, 781, 781, 785, 785, 826, 826, 832, 832]}, "dispersion_cm-1": {"(ζ, 0, 0)": {"ζ = 0": [0, 0, 0, 39, 54, 57, 58, 59, 68, 69, 69, 72, 90, 92, 105, 109, 127, 129, 132, 137, 150, 150, 158, 160, 162, 180, 190, 193, 196, 198, 210, 213, 213, 230, 231, 235, 235, 248, 250, 251, 255, 277, 286, 292, 305, 316, 384, 388, 392, 394, 413, 423, 430, 442, 456, 460, 468, 476, 481, 495, 509, 513, 689, 694, 695, 699, 712, 712, 720, 731, 772, 777, 792, 793, 822, 823, 827, 843], "ζ = 1/4*": [24, 34, 40, 48, 59, 62, 62, 70, 73, 74, 80, 86, 86, 94, 94, 112, 122, 128, 128, 145, 146, 149, 153, 156, 161, 181, 183, 193, 194, 201, 210, 215, 218, 221, 224, 234, 240, 244, 257, 262, 268, 270, 285, 298, 303, 311, 381, 388, 389, 394, 416, 426, 434, 435, 460, 460, 471, 471, 489, 495, 506, 510, 688, 689, 698, 699, 711, 713, 721, 722, 776, 780, 782, 792, 823, 826, 832, 843], "ζ = 1/2": [29, 38, 48, 50, 60, 61, 66, 69, 76, 87, 89, 97, 98, 104, 105, 113, 117, 127, 133, 134, 139, 145, 145, 159, 162, 174, 182, 190, 198, 202, 206, 221, 221, 224, 224, 236, 238, 238, 257, 268, 271, 278, 281, 303, 304, 307, 379, 380, 397, 399, 404, 427, 434, 438, 461, 464, 466, 473, 488, 490, 506, 512, 687, 690, 696, 701, 711, 714, 715, 722, 774, 775, 783, 789, 822, 827, 835, 842]}, "(0, ζ, 0)": {"ζ = 0": [0, 0, 0, 39, 54, 57, 58, 59, 68, 69, 71, 72, 90, 94, 104, 109, 127, 129, 131, 137, 150, 150, 159, 160, 162, 180, 185, 190, 195, 198, 209, 213, 213, 228, 235, 235, 239, 248, 250, 251, 258, 277, 285, 292, 306, 316, 385, 388, 390, 394, 413, 430, 434, 442, 456, 460, 468, 476, 479, 482, 513, 514, 694, 695, 695, 699, 712, 720, 729, 731, 769, 772, 789, 793, 822, 823, 826, 827], "ζ = 1/4*": [13, 17, 28, 40, 43, 54, 58, 64, 67, 71, 73, 74, 86, 93, 95, 116, 120, 126, 139, 141, 148, 149, 157, 160, 165, 173, 188, 190, 196, 198, 209, 213, 217, 228, 231, 235, 239, 247, 252, 255, 257, 274, 287, 292, 307, 314, 384, 386, 392, 394, 416, 427, 435, 441, 456, 459, 470, 475, 479, 481, 513, 514, 694, 694, 696, 698, 712, 718, 731, 731, 769, 771, 790, 793, 822, 823, 826, 827], "ζ = 1/2": [26, 26, 33, 33, 50, 50, 58, 58, 70, 70, 79, 79, 81, 81, 105, 105, 124, 124, 144, 144, 148, 148, 156, 156, 169, 169, 189, 189, 197, 197, 211, 211, 224, 224, 230, 230, 243, 243, 255, 255, 266, 266, 289, 289, 310, 310, 385, 385, 394, 394, 422, 422, 438, 438, 458, 458, 473, 473, 480, 480, 514, 514, 694, 694, 697, 697, 715, 715, 732, 732, 770, 770, 792, 792, 822, 822, 826, 826]}, "(0, 0, ζ)": {"ζ = 0": [0, 0, 0, 39, 54, 57, 58, 61, 69, 69, 72, 89, 90, 92, 104, 109, 127, 129, 132, 137, 150, 150, 158, 160, 162, 180, 185, 190, 197, 198, 213, 213, 214, 231, 235, 235, 238, 248, 250, 251, 255, 277, 291, 292, 305, 316, 384, 388, 394, 397, 413, 423, 432, 442, 456, 460, 468, 476, 479, 481, 509, 515, 689, 695, 699, 712, 712, 715, 720, 735, 772, 777, 785, 793, 822, 823, 827, 832], "ζ = 1/4*": [33, 39, 44, 56, 60, 64, 67, 67, 71, 76, 81, 84, 85, 94, 107, 115, 125, 127, 132, 140, 145, 153, 159, 167, 168, 175, 191, 192, 195, 198, 201, 216, 216, 218, 229, 230, 239, 244, 246, 254, 261, 277, 288, 298, 304, 318, 383, 390, 392, 397, 418, 424, 430, 441, 451, 454, 471, 476, 487, 488, 507, 510, 692, 693, 701, 708, 715, 719, 722, 731, 778, 780, 785, 787, 824, 825, 827, 833], "ζ = 1/2": [51, 51, 64, 64, 64, 64, 70, 70, 78, 78, 83, 83, 108, 108, 117, 117, 127, 127, 141, 141, 145, 145, 165, 165, 168, 168, 176, 176, 200, 200, 207, 207, 217, 217, 223, 223, 238, 238, 254, 254, 273, 273, 288, 288, 315, 315, 385, 385, 396, 396, 423, 423, 434, 434, 447, 447, 479, 479, 492, 492, 504, 504, 691, 691, 706, 706, 719, 719, 726, 726, 781, 781, 785, 785, 826, 826, 832, 832]}}, "density_of_states": {"bin_width_cm-1": 50, "percent_of_modes": [3, 13, 11, 11, 11, 7, 3, 5, 6, 7, 3, 0, 0, 4, 6, 5, 5]}, "mean_frequency_cm-1": 342, "mean_frequency_by_element_cm-1": {"Ag": 132, "As": 303, "O": 431}, "debye_temperature_of_the_mean_frequency_K": 657, "widest_gap_cm-1": 172, "branch_groups": [{"branches": 46, "range_cm-1": [0, 318], "kinetic_energy_percent": {"O": 44, "Ag": 38, "As": 19}}, {"branches": 16, "range_cm-1": [377, 515], "kinetic_energy_percent": {"O": 88}}, {"branches": 8, "range_cm-1": [687, 736], "kinetic_energy_percent": {"O": 85, "As": 15}}, {"branches": 4, "range_cm-1": [768, 794], "kinetic_energy_percent": {"O": 89, "As": 11}}, {"branches": 4, "range_cm-1": [822, 846], "kinetic_energy_percent": {"O": 86, "As": 14}}], "zero_point_energy_meV_per_atom": 63.7, "vibrational_free_energy_meV_per_atom": {"50 K": 63, "100 K": 60, "200 K": 48, "298 K": 27, "600 K": -73, "1000 K": -260}, "vibrational_entropy_J_per_K_mol_atoms": {"50 K": 2.8, "100 K": 7.8, "200 K": 16.7, "298 K": 23.7, "600 K": 38.7, "1000 K": 50.8}, "isochoric_heat_capacity_J_per_K_mol_atoms": {"50 K": 4.8, "100 K": 9.9, "200 K": 15.9, "298 K": 19.2, "600 K": 23.1, "1000 K": 24.2}, "isochoric_specific_heat_at_298_K_J_per_g_K": 0.416, "mean_on_site_force_constant_N_per_m": {"Ag": 169, "As": 655, "O": 229}, "rms_displacement_along_one_axis_at_298_K_Å": {"Ag": 0.117, "As": 0.095, "O": 0.121}, "rms_displacement_along_one_axis_at_0_K_Å": {"Ag": 0.042, "As": 0.038, "O": 0.063}, "rms_displacement_by_axis_at_298_K_Å": {"Ag": {"a": 0.093, "b": 0.118, "c": 0.136}, "As": {"a": 0.085, "b": 0.103, "c": 0.097}, "O": {"a": 0.11, "b": 0.124, "c": 0.131}}}, "structure": {"cell": {"a": 5.847, "b": 11.99, "c": 5.442, "beta": 112.47}, "sites": [["Ag", "2a", 0, 0, 0], ["Ag", "4e", 0.363, 0.1538, 0.7015], ["As", "4e", 0.2492, 0.6215, 0.0967], ["O", "4e", -0.0089, 0.2061, 0.459], ["O", "4e", 0.2142, -0.0015, 0.7566], ["O", "4e", 0.2923, 0.5782, 0.816], ["O", "4e", 0.5194, 0.6781, 0.3054]], "relaxed_in": "r²SCAN", "starting_structure": "a guess, made by putting other elements into another crystal's structure, and relaxing or resizing it with learned potentials"}, "ground_state": {"method": "r²SCAN", "program": "dft", "energy_above_hull_meV_per_atom": 40, "magnetic_order": "ferrimagnetic"}, "notes_on_the_results": {"notes": ["The zone's boundary is listed only where a wave doubles the cell. The softest mode there has 49% of its kinetic energy on Ag, 26% on As and 25% on O. O moves furthest.", "The remaining notes are on the crystal's structure and ground state.", "The crystal's relaxation moved far from the starting structure.", "Without a U, the gap in r²SCAN of a compound with moments on an open d shell can be several times too narrow."]}, "run_times": {"this_property": ["r²SCAN single point, 186 runs (spin-polarised): from 42 s (26 atoms, 160 k-points) to 8.2 min (52 atoms, 80 k-points) on 16 vCPUs, summing to 10 h.", "PBEsol+U single point, 2 runs (26 atoms, 24 k-points, spin-polarised): 20 to 27 s each on 4 vCPUs (Intel Xeon).", "PBEsol+U single point, 2 runs (26 atoms, spin-polarised): 11 s (126 k-points) and 62 s (128 k-points) on 16 vCPUs.", "PBEsol+U search for the lowest filling of the orbitals (26 atoms, 10 k-points, spin-polarised, light settings): 29 s on 4 vCPUs (Intel Xeon).", "PBEsol+U relaxation (26 atoms, 60 k-points, spin-polarised, 7 steps): 55 s on 16 vCPUs (Intel Xeon).", "PBEsol+U single point with band energies, 3 runs (26 atoms, 126 k-points, spin-polarised): from 15 s (bands at 39 k-points) to 34 s (bands at 20 k-points) on 16 vCPUs, summing to 78 s.", "PBEsol+U DFPT permittivity and Born charges with their ground state (26 atoms, 126 k-points, 864-point k-mesh for the field's response in a reduced basis, spin-polarised): 9.6 min on 32 vCPUs (AMD EPYC).", "phonopy, phonon spectrum and thermal properties from given force constants (26 atoms): 20 s on 4 vCPUs (Intel Xeon).", "phonopy, phonon density of states from given force constants (26 atoms): 7 s on 4 vCPUs (Intel Xeon).", "phonopy, phonon dispersion from given force constants (26 atoms): 2 s on 4 vCPUs (Intel Xeon).", "Together these used 171 vCPU-hours."]}}